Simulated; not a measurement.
{"formula": "Gd7YO12", "space_group": "I2_12_12_1", "property": "orbital make-up of the electronic states", "method": {"name": "r²SCAN, with Löwdin's projections of the states", "program": "our DFT code", "known_error": "In our tests on 61 crystals, our DFT code and VASP agreed within 0.05 eV on a centre and 1 point on a share nine times in ten, but another choice of orbitals often changes a share by 10 to 60% of itself, and typically moves a centre by 0.1 eV, or by 0.3 for an early metal's d and 0.7 for a metal's p."}, "notes": ["Our DFT code projects the states on free atoms' orbitals, made orthogonal by Löwdin's method, and our own script averages over energy, so counts and shares are approximate.", "A shell's centre is the mean energy of the middle 80% of its filled states, over all its element's atoms, and its marks are the means around their 10% and 90% points. Its count includes its share of the bonds, so a formally empty shell has one too.", "What a shell has below the lowest energy that is counted, as in the 2s bands of N, O and F, is left out, so its count can be short.", "r²SCAN puts Gd's filled 4f states about 3 eV too high, and its empty ones too low.", "Energies are from the valence-band top, and states are counted down to −12 eV. A shell may have gaps between its marks, so its centre is a mean and needn't be a level. Weight in a distant band can pull a mark far out, and the centre too.", "The shares of the highest filled and the lowest empty state are means over any states that are degenerate with them. Those within 0.3 eV can differ, since a flatter band nearby can outweigh that state.", "The d shells of Gd and Y are wide enough to take in part of the neighbours' states, so their weight in the filled states can be too high.", "These states are calculated without spin–orbit coupling, which would split Gd 4f.", "The remaining notes are on the crystal's structure and ground state.", "The gap in r²SCAN is typically 20 to 30% too narrow, by our tests.", "r²SCAN can choose the wrong magnetic order, or give one to a crystal that really has none."], "caution": "Some of these results are doubtful; see the notes after them.", "structure": {"cell": {"a": 10.778, "b": 10.773, "c": 10.782}, "sites": [["Gd", "4a", 0.2183, 0, 0.25], ["Gd", "4a", 0.7194, 0, 0.25], ["Gd", "4b", 0.25, 0.7814, 0], ["Gd", "4c", 0, 0.25, 0.2177], ["Gd", "4c", 0, 0.25, 0.7192], ["Gd", "8d", 0.0003, 0.0013, 0.9992], ["Y", "4b", 0.25, 0.2821, 0], ["O", "8d", 0.0988, 0.1401, 0.3707], ["O", "8d", 0.1013, 0.3574, 0.8716], ["O", "8d", 0.1293, 0.0992, 0.6412], ["O", "8d", 0.1298, 0.4003, 0.1392], ["O", "8d", 0.1407, 0.3711, 0.5994], ["O", "8d", 0.1423, 0.131, 0.098]], "relaxed_in": "r²SCAN", "starting_structure": "a guess, made by putting other elements into another crystal's structure, and relaxing or resizing it with learned potentials"}, "values": {"filled_shells": {"Gd 5d": {"electrons_per_atom": 1.2, "centre_eV": -2.11, "lower_mark_eV": -2.9, "upper_mark_eV": -0.9}, "Gd 4f": {"electrons_per_atom": 7.1, "centre_eV": -1.96, "lower_mark_eV": -2.4, "upper_mark_eV": -1.2}, "Y 4d": {"electrons_per_atom": 1.2, "centre_eV": -2.07, "lower_mark_eV": -2.9, "upper_mark_eV": -0.9}, "O 2p": {"electrons_per_atom": 4.9, "centre_eV": -1.59, "lower_mark_eV": -2.7, "upper_mark_eV": -0.4}}, "shares_within_0.3_eV_of_the_valence_band_top_percent": {"O 2p": 79, "Gd 4f": 16, "Gd 5d": 2, "the rest": 3}, "shares_within_0.3_eV_of_the_conduction_band_bottom_percent": {"Gd 5d": 20, "Gd 4f": 19, "O 2p": 7, "Y 4d": 1, "the rest": 54}, "shares_of_the_highest_filled_state_percent": {"O 2p": 79, "Gd 4f": 17, "Gd 5d": 1, "the rest": 3}, "shares_of_the_lowest_empty_state_percent": {"Gd 5d": 18, "Gd 4f": 14, "O 2p": 5, "Y 4d": 1, "the rest": 62}, "other_spins_edge_below_the_valence_band_top_eV": 0.11, "other_spins_edge_above_the_conduction_band_bottom_eV": 0.19, "top_and_bottom_have_opposite_spins": false}, "ground_state": {"method": "r²SCAN", "program": "our DFT code", "energy_above_hull_meV_per_atom": 1, "magnetic_order": "ferrimagnetic", "kind_of_order_is_decided_in_this_method": false}, "notes_on_the_results": {"notes": ["The rest of the states lies in shells that aren't named, such as most elements' outer s, or in no orbital, as between the atoms. At the conduction-band bottom it is so large that the named shells are a poor description. Most metals' empty p shells aren't projected on, so their neighbours' counts and shares take in part of that weight.", "The remaining notes are on the crystal's structure and ground state.", "The magnetic order is undecided, since the lowest states are too close to rank with confidence."]}, "run_times": {"this_property": ["Our DFT code, r²SCAN single point with density of states (40 atoms, 4×4×4 k-mesh, 8×8×8 k-mesh for the density of states, spin-polarised): 18 min on 16 vCPUs (AMD EPYC)."]}}